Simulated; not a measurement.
{"material": "Pnnm RuSb₂(101) on I4/mmm CaO₂(001)", "family": "junctions of semiconductors and insulators", "design": {"substrate": "CaO2", "film": "RuSb2", "fit": 1}, "method": "One abrupt interface between two stoichiometric slabs in vacuum, at 0 K, with the film strained to the substrate. Indices are on the axes of each space group's standard setting. Each crystal was relaxed beforehand in r²SCAN+rVV10 in VASP. The learned potential PET-MAD ranked its faces and endings, and with D3 chose the arrangement, and but for magnetic metals and some other magnets set the film's thinning and inner displacements and each slab's far face, which DFT holds as they are. r²SCAN+rVV10 in our DFT code (PAW, 480 eV, dipole correction) relaxed up to 6 Å on each side of the interface, and the same atoms of each slab alone, for up to three pairs of endings. The values are those of the pair with the highest work of separation less the cost of its two cuts, which is the potential's less what the bare slabs gain in DFT. Band edges are those of the unstrained bulk crystals in HSE06, plus any spin–orbit shift from r²SCAN in VASP, lined up by the atoms' potentials in each slab's middle, and followed to the interface along any field there.", "check_against_measurements": {"summary": "The valence offsets were compared with published measurements on 103 pairs, whatever face was measured, and the conduction offsets on 40, many of them derived from measured gaps. They were 0.91 and 0.93 eV off (root mean square). Half of the valence offsets were within 0.38 eV, but 19 missed by over 1 eV, and the worst by 3.9 eV. Sorted afterwards, those with a face that is said to be made neutral by a partly filled plane, or with a warning of a field, did no better than predicting no change, and those with a gap of over 6 eV were about 1.2 eV off. The work and the dipole are unchecked. About a fifth of the library was added after this comparison: most of its magnets, ordered alloys and semimetals, every crystal of over 24 atoms, and those with Pr, Nd or a noble gas.", "properties": {"valence offset": {"bar": "missed, with a mean error in a change of 0.92 eV, against a bar of 0.35 and 1.76 for predicting no change", "least_change_taken_as_resolved": "0.95 eV"}, "conduction offset": {"bar": "missed, with a mean error in a change of 0.70 eV, against a bar of 0.35 and 1.42 for predicting no change", "least_change_taken_as_resolved": "0.95 eV"}}}, "known_limit": "Our DFT code often warns that a k-mesh, which is shifted off Γ, lacks the crystal's symmetry. For 107 bulk crystals with that warning, the HSE06 gaps were within 0.1 eV of VASP's. Its effect on the slabs is untested.", "warnings": ["Nothing tests how far the two crystals would react in time, or whether this interface could be grown. Other faces, endings or oxygen contents can give very different values."], "caution": "Some of these results are doubtful; see the notes after them.", "substrate": {"formula": "CaO2", "space_group": "I4/mmm", "lattice_lengths_A": [3.273, 3.273, 6.634], "face": "(001)", "cells_in_the_ending": 1, "outer_planes_before_relaxing": "O, Ca at 0.8 Å, O at 1.5 Å", "on_the_relaxed_bare_face": "each element's outermost atom lies at a depth of 0.0 Å for O and 0.8 Å for Ca", "hse06_gap_eV": 5.11, "r2scan_rvv10_gap_without_spin_orbit_coupling_eV": 3.51, "spin_orbit_coupling_included": false, "bare_ionisation_energy_eV": 6.44, "bare_electron_affinity_eV": 1.33}, "film": {"formula": "RuSb2", "space_group": "Pnnm", "lattice_lengths_A": [5.96, 6.696, 3.201], "face": "(101)", "cells_in_the_ending": 1, "outer_planes_before_relaxing": "Sb₂, Ru₂ at 0.5 Å, Sb₂ at 1.0 Å, Sb₂ at 2.8 Å", "on_the_relaxed_bare_face": "each element's outermost atom lies at a depth of 0.0 Å for Sb and 0.7 Å for Ru", "note": "The lattice lengths are the unstrained crystal's, and the bare levels the strained film's.", "hse06_gap_eV": 0.52, "r2scan_rvv10_gap_without_spin_orbit_coupling_eV": 0.17, "spin_orbit_coupling_included": true, "bare_ionisation_energy_eV": 4.83, "bare_electron_affinity_eV": 4.31}, "fit": "1 cell of RuSb₂(101) on 4 of CaO₂(001), with [10-1] along [100], in 42.9 Å² and 120 atoms; the film is strained by −2.2% and −3.2% in the plane and +1.3% along its normal", "values": {"valence_offset_eV": 1.7, "conduction_offset_eV": -2.88, "work_of_separation_J_per_m2": 1.73, "shortest_distance_across_A": 1.91, "interface_dipole_eV": 0.09, "alignment": "straddling (type I), with the lower conduction edge in RuSb₂ and the higher valence edge in RuSb₂"}, "standard_errors": {}, "definitions": {"valence_offset_eV": "The film's valence edge less the substrate's.", "conduction_offset_eV": "The film's conduction edge less the substrate's.", "work_of_separation_J_per_m2": "The energy to part the interface into two relaxed slabs, with the film still strained.", "shortest_distance_across_A": "The shortest distance between an atom of the substrate and one of the film.", "interface_dipole_eV": "How far joining raises the film's levels against the substrate's, from where a common vacuum level puts them."}, "search": ["the learned potential PET-MAD, with D3's dispersion, relaxed 32 placings, and has a work of separation of 1.85 J/m² for this one", "CaO₂ ends, before relaxing and in one cell of its face, in O, Ca at 0.8 Å, O at 1.5 Å", "RuSb₂ ends, before relaxing and in one cell of its face, in Sb₂, Ru₂ at 0.5 Å, Sb₂ at 1.0 Å, Sb₂ at 2.8 Å"], "other_endings": [], "bonding": "shortest distance across 1.91 Å (Sb–O, the film's atom first); contacts within 1.17 times their covalent radii and 0.7 Å of both atoms' shortest: Sb–O 7.0 per nm² at 1.91–2.12 Å, Ru–O 4.7 per nm² at 2.14–2.18 Å", "structure": {"cell_A": [[6.546, 0.0, 0.0], [0.0, 6.546, 0.0], [0.0, 0.0, 56.0]], "symbols": "O Ca O O Ca O O Ca O O Ca O O Ca O O Ca O O Ca O O Ca O O Ca O O Ca O O Ca O O Ca O O Ca O O Ca O O Ca O O Ca O O Ca O O Ca O O Ca O O Ca O O Ca O O Ca O O Ca O O Ca O Sb Sb Ru Ru Sb Sb Sb Sb Ru Ru Sb Sb Sb Sb Ru Ru Sb Sb Sb Sb Ru Ru Sb Sb Sb Sb Ru Ru Sb Sb Sb Sb Ru Ru Sb Sb Sb Sb Ru Ru Sb Sb Sb Sb Ru Ru Sb Sb", "substrate_atoms": 72, "positions_from_the_learned_potential_A": [[6.54, 6.54, 7.29], [1.63, 1.63, 8.11], [6.55, 6.54, 8.8], [1.62, 1.64, 10.65], [6.54, 0.0, 11.41], [1.64, 1.64, 12.15], [0.0, 0.0, 13.96], [1.64, 1.64, 14.71], [0.0, 0.0, 15.46], [1.64, 1.64, 17.28], [0.0, 0.0, 18.03], [1.64, 1.64, 18.78], [0.0, 0.0, 20.6], [1.63, 1.62, 21.12], [6.51, 0.1, 22.09], [1.62, 1.65, 24.85], [0.12, 6.31, 24.53], [1.54, 2.58, 26.03], [6.54, 3.26, 7.29], [1.63, 4.9, 8.11], [6.55, 3.27, 8.8], [1.62, 4.91, 10.65], [6.54, 3.27, 11.41], [1.64, 4.91, 12.15], [0.0, 3.27, 13.96], [1.64, 4.91, 14.71], [0.0, 3.27, 15.46], [1.64, 4.91, 17.28], [0.0, 3.27, 18.03], [1.64, 4.91, 18.78], [0.0, 3.27, 20.6], [1.63, 4.89, 21.45], [6.5, 3.05, 22.07], [1.6, 4.83, 23.66], [0.0, 3.34, 24.35], [1.99, 5.57, 25.96], [3.27, 6.54, 7.29], [4.91, 1.63, 8.11], [3.27, 6.54, 8.8], [4.9, 1.64, 10.65], [3.26, 0.0, 11.41], [4.91, 1.64, 12.15], [3.27, 0.0, 13.96], [4.91, 1.64, 14.71], [3.27, 0.0, 15.46], [4.91, 1.64, 17.28], [3.27, 0.0, 18.03], [4.91, 1.64, 18.78], [3.27, 0.0, 20.6], [4.9, 1.61, 21.13], [3.28, 0.1, 22.08], [4.95, 1.63, 24.43], [3.35, 6.44, 24.4], [4.89, 2.31, 25.75], [3.27, 3.26, 7.29], [4.91, 4.9, 8.11], [3.27, 3.27, 8.8], [4.9, 4.91, 10.65], [3.26, 3.27, 11.41], [4.91, 4.91, 12.15], [3.27, 3.27, 13.96], [4.91, 4.91, 14.71], [3.27, 3.27, 15.46], [4.91, 4.91, 17.28], [3.27, 3.27, 18.03], [4.91, 4.91, 18.78], [3.27, 3.27, 20.6], [4.91, 4.87, 21.61], [3.3, 3.06, 22.08], [4.91, 4.87, 23.95], [3.18, 3.46, 24.53], [5.23, 6.19, 26.42], [0.89, 3.05, 48.7], [4.17, 4.45, 48.71], [1.87, 5.32, 48.07], [5.14, 2.18, 48.07], [2.81, 1.17, 47.78], [6.08, 6.33, 47.79], [5.92, 3.05, 45.83], [2.65, 4.45, 45.83], [0.27, 5.4, 45.27], [3.54, 2.11, 45.26], [1.2, 1.19, 44.77], [4.48, 6.31, 44.77], [4.47, 3.03, 43.01], [1.21, 4.47, 43.01], [5.38, 5.39, 42.46], [2.11, 2.12, 42.45], [6.29, 1.19, 41.9], [3.01, 6.32, 41.9], [3.0, 3.03, 40.15], [6.29, 4.47, 40.15], [3.92, 5.39, 39.6], [0.64, 2.12, 39.6], [4.83, 1.19, 39.05], [1.54, 6.32, 39.04], [1.54, 3.03, 37.29], [4.83, 4.47, 37.3], [2.45, 5.39, 36.74], [5.72, 2.12, 36.74], [3.36, 1.19, 36.19], [0.08, 6.32, 36.18], [0.07, 3.03, 34.44], [3.36, 4.47, 34.44], [0.98, 5.39, 33.89], [4.26, 2.12, 33.88], [1.89, 1.19, 33.33], [5.16, 6.32, 33.33], [5.19, 3.01, 31.57], [1.91, 4.47, 31.59], [6.1, 5.37, 31.06], [2.81, 2.12, 31.02], [0.47, 1.17, 30.43], [3.75, 6.32, 30.55], [3.62, 3.15, 28.69], [0.38, 4.41, 28.71], [4.64, 5.47, 28.34], [1.35, 2.07, 28.13], [5.51, 1.28, 27.54], [2.25, 6.24, 27.71]], "relaxed_positions_A": [[6.54, 6.54, 7.29], [1.63, 1.63, 8.11], [6.55, 6.54, 8.8], [1.62, 1.64, 10.65], [6.54, 0.0, 11.41], [1.64, 1.64, 12.15], [0.0, 0.0, 13.96], [1.64, 1.64, 14.71], [0.0, 0.0, 15.46], [1.64, 1.64, 17.28], [0.0, 0.0, 18.03], [1.64, 1.64, 18.78], [0.0, 0.0, 20.6], [1.63, 1.63, 21.12], [6.51, 0.13, 22.09], [1.65, 1.67, 24.86], [0.14, 6.32, 24.55], [1.5, 2.61, 26.03], [6.54, 3.26, 7.29], [1.63, 4.9, 8.11], [6.55, 3.27, 8.8], [1.62, 4.91, 10.65], [6.54, 3.27, 11.41], [1.64, 4.91, 12.15], [0.0, 3.27, 13.96], [1.64, 4.91, 14.71], [0.0, 3.27, 15.46], [1.64, 4.91, 17.28], [0.0, 3.27, 18.03], [1.64, 4.91, 18.78], [0.0, 3.27, 20.6], [1.63, 4.89, 21.47], [6.5, 3.08, 22.06], [1.59, 4.84, 23.66], [-0.0, 3.33, 24.33], [2.09, 5.53, 25.96], [3.27, 6.54, 7.29], [4.91, 1.63, 8.11], [3.27, 6.54, 8.8], [4.9, 1.64, 10.65], [3.26, 0.0, 11.41], [4.91, 1.64, 12.15], [3.27, 0.0, 13.96], [4.91, 1.64, 14.71], [3.27, 0.0, 15.46], [4.91, 1.64, 17.28], [3.27, 0.0, 18.03], [4.91, 1.64, 18.78], [3.27, 0.0, 20.6], [4.9, 1.63, 21.12], [3.28, 0.12, 22.08], [4.97, 1.63, 24.45], [3.35, 6.48, 24.37], [4.88, 2.32, 25.76], [3.27, 3.26, 7.29], [4.91, 4.9, 8.11], [3.27, 3.27, 8.8], [4.9, 4.91, 10.65], [3.26, 3.27, 11.41], [4.91, 4.91, 12.15], [3.27, 3.27, 13.96], [4.91, 4.91, 14.71], [3.27, 3.27, 15.46], [4.91, 4.91, 17.28], [3.27, 3.27, 18.03], [4.91, 4.91, 18.78], [3.27, 3.27, 20.6], [4.91, 4.89, 21.64], [3.3, 3.09, 22.08], [4.92, 4.9, 23.96], [3.16, 3.51, 24.6], [5.31, 6.19, 26.47], [0.9, 3.01, 48.74], [4.17, 4.41, 48.75], [1.88, 5.28, 48.11], [5.15, 2.14, 48.11], [2.81, 1.13, 47.82], [6.09, 6.29, 47.82], [5.93, 3.01, 45.86], [2.66, 4.41, 45.87], [0.27, 5.36, 45.3], [3.54, 2.07, 45.3], [1.2, 1.15, 44.81], [4.48, 6.27, 44.81], [4.47, 2.99, 43.04], [1.22, 4.43, 43.05], [5.38, 5.35, 42.49], [2.11, 2.08, 42.49], [6.3, 1.15, 41.94], [3.01, 6.28, 41.93], [3.01, 2.99, 40.19], [6.3, 4.43, 40.19], [3.92, 5.35, 39.64], [0.64, 2.08, 39.63], [4.83, 1.15, 39.08], [1.55, 6.28, 39.08], [1.54, 2.99, 37.33], [4.83, 4.43, 37.33], [2.45, 5.35, 36.78], [5.72, 2.08, 36.78], [3.36, 1.15, 36.23], [0.08, 6.28, 36.22], [0.08, 2.99, 34.47], [3.36, 4.43, 34.48], [0.99, 5.35, 33.92], [4.26, 2.08, 33.92], [1.9, 1.15, 33.37], [5.16, 6.28, 33.36], [5.17, 2.98, 31.6], [1.89, 4.42, 31.63], [6.08, 5.33, 31.08], [2.8, 2.08, 31.06], [0.45, 1.14, 30.45], [3.72, 6.27, 30.57], [3.6, 3.15, 28.75], [0.41, 4.38, 28.76], [4.66, 5.42, 28.36], [1.37, 2.06, 28.13], [5.51, 1.32, 27.52], [2.23, 6.23, 27.72]], "largest_force_eV_per_A": 0.035}, "notes_on_the_results": {"warnings": ["Alone, the slab of RuSb₂ has states deep in its gap, as a face that isn't fully reconstructed does. Its bare levels, the dipole and the work may therefore be far from a real surface's, and so may the line-up where the crystals hardly bond.", "The joined cell has next to no gap in r²SCAN, so the offsets depend on how the states there are filled.", "The joined cell has rearranged, moving an atom of O in CaO₂ by 1.7 Å, and another search could end elsewhere.", "The crystals have begun to react or mix, and the values include that. These atoms have lost at least half of their shortest bonds to their own crystal, and are bonded to the other: 2 O of CaO₂ (from O to Sb)."]}, "run_times": ["structure search with the learned potential PET-MAD and D3 (120 atoms): 219 s on 16 vCPUs (AMD EPYC).", "r²SCAN+rVV10 potentials and edges of a bulk crystal in our DFT code, 2 runs (3 to 6 atoms): 4 to 5 s each on 16 vCPUs (AMD EPYC).", "HSE06 band edges of a bulk crystal in our DFT code, 2 runs (3 to 6 atoms): 6 to 38 s each on 16 vCPUs (AMD EPYC, Intel Xeon).", "r²SCAN+rVV10 relaxation of a slab in our DFT code, 3 runs (48 to 120 atoms): 163 to 1,473 s each on 16 vCPUs (Intel Xeon).", "r²SCAN+rVV10 single point of a slab in our DFT code, 3 runs (48 to 120 atoms): 39 to 290 s each on 16 vCPUs (AMD EPYC, Intel Xeon)."]}